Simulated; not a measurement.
{"reaction": "Ni(CH2CHCH2)Cp + AlI3 → NiCpI + Al(CH2CHCH2)I2", "what": "Exchange of ligands in the gas: CH2CHCH2 on Ni changes places with I on the Al of AlI3.", "abbreviations": {"Cp": "cyclopentadienyl, C5H5", "CH2CHCH2": "allyl"}, "about": "One reaction of two uncharged molecules in the gas. The first is a precursor for atomic layer or chemical vapour deposition, a fragment of one or the product of its earlier exchanges, and the other a co-reactant, etchant, by-product or radical that it may meet. Such reactions run where doses overlap, and are only analogues of those on a surface. The reaction was listed by rule, so the same pair may react faster in another way, and its molecules may never have been made. Each is taken as a monomer, though some, such as BH3 and many of Al's, dimerise. Formulas show which atoms are joined, and no multiple bonds.", "method": {"program": "PySCF 2.15.1, in Gaussian basis sets with density fitting. Elements beyond Kr have scalar-relativistic core potentials, and lighter ones no relativity.", "search": "The learned potential OrbMol-v2 searched each molecule's shapes, conformers and spins. It sought the path from random guesses with the bonds half made, and by drawing the free molecules together, and followed each saddle down on both sides. Isomers of one complex are taken to interconvert freely.", "structures": "The lowest few forms of each molecule and the lowest path's saddles were relaxed in ωB97X-D3(BJ), in def2-TZVP with def2-SVP on C and H. So were that path's intermediates, and the reactants' complex and the deepest one where the potential binds them by over 34 kJ/mol, in one whole spin. That functional also gave the harmonic vibrations (by finite differences), the dipoles, the Mayer bond orders and the Hirshfeld charges, whose free atoms are spherical, spin-restricted Hartree–Fock ones.", "energies": "Single points on those structures in def2-TZVPD, with no counterpoise correction. ωB97M-V is the main method, and each molecule has the spin that is lowest in it. Open shells are unrestricted, and so is a singlet saddle, pair's complex or molecule with a partly filled d shell, where ωB97X-D3(BJ) finds that lower. Those states were tested for stability only in that functional, from which the others start. The d⁰ molecules of Cr, Ru and Os were tested too, unless a doubt says otherwise, but are taken as open shells only where all four functionals prefer that by 8 kJ/mol or more, since exact exchange favours it. Other singlet molecules are restricted and untested. r²SCAN has no exact exchange, and usually puts barriers too low. Spin–orbit coupling is left out, but for the levels of free O, OH and halogen atoms, which are from separate first-order PBE0 runs in our DFT code.", "CCSD(T)": "On restricted Hartree–Fock orbitals with a frozen core, in def2-TZVPP, plus MP2's change on going to def2-QZVPP. It isn't extrapolated to a complete basis. Transition metals' outer s and p shells, and the d shells of Ga to Br and In to I, are correlated in these valence bases with no counterpoise correction, which overbinds their saddles and complexes (by up to 26 kJ/mol, or 39%, in a few tests in MP2).", "thermal_terms": "Ideal gases at 1 bar, of rigid rotors with unscaled harmonic vibrations, each in one conformer. The entropy of modes under about 100 cm⁻¹ is damped by Grimme's formula. All the methods share these terms.", "rates": "Transition-state theory from the free reactants over each saddle, with Eckart's tunnelling. That is in series with their meeting, as hard spheres 5 Å across, and with the products' parting, by detailed balance with such a meeting (or for a single product, with its falling apart at kT/h). They're forward rates, in the limit of high pressure, with any complex in a steady state. An error of 10 kJ/mol changes one eightfold at 300 °C. The shared entropies' error can be tenfold too, and isn't in the spread."}, "known_errors": ["Against measurements on small molecules, ωB97M-V missed three of our five marks. Its reaction enthalpies are off by 7 kJ/mol on average (8%) in 27 cases with no transition metal, which passed, and by 20 (24%) in 14 with one, which missed. Its 16 rates of abstraction are off threefold on average, which passed. Its 12 other rates are off twentyfold, and their changes between like cases by 106%, which missed. The worst are its only two of transition metals: Ti(NMe2)4 with NH3 is ten million times too slow, for no known reason, and Fe(CO)4 with H2, which changes spin, 20,000 times too fast. Its 20 activation energies are off by 7 kJ/mol (42%), which missed. In that order CCSD(T), which lacks that Ti case, is off by 6%, 16%, elevenfold, eightfold and 21%. Four more cases have no calculated rate. Nearly all the rates are of silanes and germanes, and none is of Mo, W, Ru, Rh or Ir, nor of an exchange between centres, a silylation, an addition to an oxo or a transfer of O.", "In 47 random cases with a rate, most of them small, a separate search from other random starts gave one over ten times higher in 1 (2%), by 300,000 times, and over ten times lower in 2.", "DFT refines only the potential's lowest saddle for a stage, unless that fails. "], "molecules": {"Ni(CH2CHCH2)Cp": {"spin": "singlet", "reacting_bonds": ["Ni–C 1.94 Å, order 0.55; summed over that group's 3 donor atoms, 1.96"], "charges_e": ["Ni +0.10"], "dipole_D": 0.98, "symmetry_number": 1}, "AlI3": {"spin": "singlet", "reacting_bonds": ["Al–I 2.43 Å, order 1.29"], "charges_e": ["Al +0.35"], "dipole_D": 0.01, "symmetry_number": 6}, "NiCpI": {"spin": "triplet", "reacting_bonds": ["Ni–I 2.40 Å, order 1.12"], "charges_e": ["Ni +0.20"], "dipole_D": 4.01, "symmetry_number": 5}, "Al(CH2CHCH2)I2": {"spin": "singlet", "reacting_bonds": ["Al–C 1.95 Å, order 1.01; summed over that group's 3 donor atoms, 1.57"], "charges_e": ["Al +0.38"], "dipole_D": 2.65, "symmetry_number": 1}}, "reaction_enthalpy_at_298_K_kJ_mol": {"ωB97M-V": 28.2, "PW6B95-D3(BJ)": 27.5, "PBE0-D3(BJ)": 26.2, "r²SCAN-D4": 65.9, "CCSD(T)": 88.1, "range": "61.9 kJ/mol, 131% of their mean size", "signs": "agree"}, "of_which_zero_point_kJ_mol": -3.2, "reaction_entropy_at_298_K_J_mol_K": 34.9, "ωB97M-V_reaction_free_energy_at_1_bar_kJ_mol": {"100 °C": 15.5, "200 °C": 12.5, "300 °C": 9.6, "400 °C": 6.7}, "paths": [{"whole_spin": "singlet", "tries": 96, "path": "The lowest found. A lower one may exist.", "stages": [{"saddle_between": "the reactants' complex and an intermediate with both the old and the new bonds, by descents on the potential, whose saddle is like this one", "imaginary_mode_cm-1": "97i", "enthalpy_over_the_free_reactants_at_298_K_kJ_mol": {"ωB97M-V": -27.7, "PW6B95-D3(BJ)": -35.7, "PBE0-D3(BJ)": -35.4, "r²SCAN-D4": -15.0, "range": "20.7 kJ/mol, 73% of their mean size", "signs": "agree"}, "of_which_zero_point_kJ_mol": 1.9, "entropy_at_298_K_J_mol_K": -190.2, "parting": ["Ni–C 1.96 Å, order 0.50; summed over that group's 3 donor atoms, 1.57", "Al–I 2.51 Å, order 0.98"], "forming": ["Ni–I 3.18 Å, order 0.18", "Al–C 2.13 Å, order 0.66"], "other_bonds_between_the_two": ["Ni–Al 2.80 Å, order 0.17"], "charge_on_the_first_reactants_atoms_e": 0.32, "spin_on_them": 0.0, "structure_Å": "Ni 0.00 0.00 0.00; C -2.00 0.26 -0.58; H -2.33 -0.78 -0.55; H -2.21 0.82 -1.50; C -1.63 0.93 0.57; H -1.50 2.02 0.56; C -1.29 0.18 1.78; H -1.03 0.81 2.65; H -2.12 -0.50 2.04; C 2.07 -0.44 -0.22; H 2.57 -1.25 0.31; C 1.45 -0.52 -1.48; H 1.34 -1.41 -2.09; C 0.87 0.76 -1.74; H 0.29 1.02 -2.62; C 1.29 1.67 -0.70; H 1.02 2.73 -0.63; C 1.99 0.93 0.25; H 2.39 1.29 1.20; Al -0.19 -1.57 2.30; I -0.34 -3.14 0.35; I 2.03 -1.14 3.33; I -1.66 -2.46 4.13"}, {"no_barrier": "On the potential the free products can fall together into an intermediate with both the old and the new bonds with no barrier. ωB97X-D3(BJ) single points at 20 places on that approach, from +56 to -144 kJ/mol over those molecules in their lowest spins, show none over 4 kJ/mol, though one between two of them wouldn't show, and that functional and basis tend to bind more than ωB97M-V does."}], "lowest_complexes_found": [{"what": "an intermediate with both the old and the new bonds", "enthalpy_over_the_free_reactants_at_298_K_kJ_mol": {"ωB97M-V": -93.1, "PW6B95-D3(BJ)": -90.6, "PBE0-D3(BJ)": -95.0, "r²SCAN-D4": -79.9, "range": "15.1 kJ/mol, 17% of their mean size", "signs": "agree"}, "entropy_at_298_K_J_mol_K": -185.0, "parting": ["Ni–C 2.05 Å, order 0.63; summed over that group's 3 donor atoms, 1.11", "Al–I 2.60 Å, order 0.66"], "forming": ["Ni–I 2.50 Å, order 0.74", "Al–C 1.98 Å, order 0.94; summed over that group's 3 donor atoms, 0.98"], "charge_on_the_first_reactants_atoms_e": 0.17}, {"what": "the reactants' complex", "enthalpy_over_the_free_reactants_at_298_K_kJ_mol": {"ωB97M-V": -47.0, "PW6B95-D3(BJ)": -48.5, "PBE0-D3(BJ)": -53.8, "r²SCAN-D4": -46.0, "range": "7.8 kJ/mol, 16% of their mean size", "signs": "agree"}, "entropy_at_298_K_J_mol_K": -169.9, "parting": ["Ni–C 1.93 Å, order 0.57; summed over that group's 3 donor atoms, 1.79", "Al–I 2.47 Å, order 1.15"], "forming": ["Ni–I 5.01 Å, order 0.00", "Al–C 2.21 Å, order 0.51; summed over that group's 3 donor atoms, 0.61"], "charge_on_the_first_reactants_atoms_e": 0.3}]}, {"whole_spin": "triplet", "tries": 88, "path": "The lowest found. A lower one may exist.", "stages": [{"no_barrier": "On the potential the free reactants can fall together into the products' complex with no barrier. ωB97X-D3(BJ) single points at 23 places on that approach, from +59 to -131 kJ/mol over those molecules in their lowest spins, show none over 4 kJ/mol, though one between two of them wouldn't show, and that functional and basis tend to bind more than ωB97M-V does."}]}], "rates": {"whole_spin": "triplet", "no_saddle": "The methods enter only by the reaction's free energy, so their agreement says nothing of the rate's error.", "°C": [100, 200, 300, 400], "log10_rate_constant_cm3_per_molecule_and_s": {"ωB97M-V": [-11.9, -11.1, -10.6, -10.2], "PW6B95-D3(BJ)": [-11.8, -11.0, -10.5, -10.2], "PBE0-D3(BJ)": [-11.6, -10.9, -10.4, -10.1], "r²SCAN-D4": [-17.2, -15.2, -14.0, -13.1], "CCSD(T)": [-20.3, -17.7, -16.0, -14.8], "range": [8.7, 6.8, 5.6, 4.7]}, "ωB97M-V_log10_chance_per_collision": [-2.2, -1.4, -1.0, -0.7], "ωB97M-V_limited_at_300_°C_by": "the products' parting, so this is only a ceiling, and the need to line up can make the real rate far lower"}, "doubts": ["Some of these results are doubtful; see the notes after them."], "notes_on_the_results": {"doubts": ["CCSD(T) is unsure for Ni(CH2CHCH2)Cp, whose T1 diagnostic is 0.048.", "The singlet saddle mixes spins (⟨S²⟩ is 0.42 in ωB97M-V, for 0), so one determinant describes it poorly, and nothing was projected out.", "The rate is the triplet path's, which the reactants in their lowest spins can reach only by a change of spin. That crossing wasn't calculated, and can make it far slower.", "The singlet path, which the reactants enter with no crossing, gives a log10 rate constant of -13.8 at 300 °C in ωB97M-V, which is what would remain if they never crossed on the way in."]}, "run_times": ["search over shapes, conformers and spins, with the learned potential OrbMol-v2, 4 runs (4 to 19 atoms): 13 to 191 s each on 4 vCPUs (AMD EPYC, Intel Xeon).", "ωB97X-D3(BJ) relaxations and vibrations, and single points in four functionals, in PySCF, 4 runs (4 to 19 atoms): 127 to 1,442 s each on 8 vCPUs (AMD EPYC, Intel Xeon).", "search for a reaction's path, with the learned potential OrbMol-v2, 2 runs (23 atoms): 506 to 1,067 s each on 16 vCPUs (AMD EPYC, Intel Xeon).", "ωB97X-D3(BJ) saddle search and vibrations, and single points in four functionals, in PySCF (23 atoms): 10,596 s on 16 vCPUs (AMD EPYC).", "ωB97X-D3(BJ) single points along a path, in PySCF, 2 runs (23 atoms): 5,646 to 7,359 s each on 16 vCPUs (AMD EPYC, Intel Xeon).", "ωB97X-D3(BJ) relaxation of a complex, its vibrations, and single points in four functionals, in PySCF, 2 runs (23 atoms): 6,183 to 11,282 s each on 16 vCPUs (AMD EPYC).", "CCSD(T) in a triple-zeta basis, and MP2 in that and a quadruple-zeta one, in PySCF, 2 runs (12 to 19 atoms): 6,221 to 13,515 s each on 32 vCPUs (AMD EPYC).", "CCSD(T) in a triple-zeta basis, and MP2 in that and a quadruple-zeta one, in PySCF (4 atoms): 289 s on 8 vCPUs (AMD EPYC).", "CCSD(T) in a triple-zeta basis, and MP2 in that and a quadruple-zeta one, in PySCF (11 atoms): 1,475 s on 16 vCPUs (AMD EPYC)."]}